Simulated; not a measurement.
{"material": "R-3 CrBr₃(0001) on Pnnm FeSe₂(001)", "family": "junctions of semiconductors and insulators", "design": {"substrate": "FeSe2", "film": "CrBr3", "fit": 1}, "method": "One abrupt interface between two stoichiometric slabs in vacuum, at 0 K, with the film strained to the substrate. Indices are on the axes of each space group's standard setting. Each crystal was relaxed beforehand in r²SCAN+rVV10 in VASP. The learned potential PET-MAD ranked its faces and endings, and with D3 chose the arrangement, and but for magnetic metals and some other magnets set the film's thinning and inner displacements and each slab's far face, which DFT holds as they are. r²SCAN+rVV10 in our DFT code (PAW, 480 eV, dipole correction) relaxed up to 6 Å on each side of the interface, and the same atoms of each slab alone, for up to three pairs of endings. The values are those of the pair with the highest work of separation less the cost of its two cuts, which is the potential's less what the bare slabs gain in DFT. Band edges are those of the unstrained bulk crystals in HSE06, plus any spin–orbit shift, lined up by the atoms' potentials in each slab's middle, and followed to the interface along any field there. The spin–orbit shifts of FeSe₂ and CrBr₃ are from r²SCAN in VASP.", "check_against_measurements": {"summary": "The valence offsets were compared with published measurements on 103 pairs, whatever face was measured, and the conduction offsets on 40, many of them derived from measured gaps. They were 0.91 and 0.93 eV off (root mean square). Half of the valence offsets were within 0.38 eV, but 19 missed by over 1 eV, and the worst by 3.9 eV. Sorted afterwards, those with a face that is said to be made neutral by a partly filled plane, or with a warning of a field, did no better than predicting no change, and those with a gap of over 6 eV were about 1.2 eV off. The work and the dipole are unchecked. About a fifth of the library was added after this comparison: most of its magnets, ordered alloys and semimetals, every crystal of over 24 atoms, and those with Pr, Nd or a noble gas.", "properties": {"valence offset": {"bar": "missed, with a mean error in a change of 0.92 eV, against a bar of 0.35 and 1.76 for predicting no change", "least_change_taken_as_resolved": "0.95 eV"}, "conduction offset": {"bar": "missed, with a mean error in a change of 0.70 eV, against a bar of 0.35 and 1.42 for predicting no change", "least_change_taken_as_resolved": "0.95 eV"}}}, "known_limit": "Our DFT code often warns that a k-mesh, which is shifted off Γ, lacks the crystal's symmetry. For 107 bulk crystals with that warning, the HSE06 gaps were within 0.1 eV of VASP's. Its effect on the slabs is untested.", "warnings": ["HSE06 can miss a magnet's gap by over 1 eV. It makes those of iron(III)'s and chromium(III)'s oxides too wide, and those of manganese(II)'s compounds too narrow.", "Nothing tests how far the two crystals would react in time, or whether this interface could be grown. Other faces, endings or oxygen contents can give very different values."], "caution": "Some of these results are doubtful; see the notes after them.", "substrate": {"formula": "FeSe2", "space_group": "Pnnm", "lattice_lengths_A": [4.77, 5.745, 3.572], "face": "(001)", "cells_in_the_ending": 1, "outer_planes_before_relaxing": "FeSe₂, FeSe₂ at 1.8 Å", "on_the_relaxed_bare_face": "each element's outermost atom lies at a depth of 0.0 Å for Se and 0.3 Å for Fe", "hse06_gap_eV": 1.55, "r2scan_rvv10_gap_without_spin_orbit_coupling_eV": 0.79, "spin_orbit_coupling_included": true, "bare_ionisation_energy_eV": 5.61, "bare_electron_affinity_eV": 4.06}, "film": {"formula": "CrBr3", "space_group": "R-3", "lattice_lengths_A": [6.324, 6.324, 18.365], "face": "(0001)", "cells_in_the_ending": 1, "outer_planes_before_relaxing": "Br₃, Cr₂ at 1.4 Å, Br₃ at 2.9 Å", "on_the_relaxed_bare_face": "each element's outermost atom lies at a depth of 0.0 Å for Br and 1.4 Å for Cr", "note": "The lattice lengths are the unstrained crystal's, and the bare levels the strained film's.", "hse06_gap_eV": 3.0, "r2scan_rvv10_gap_without_spin_orbit_coupling_eV": 2.02, "spin_orbit_coupling_included": true, "bare_ionisation_energy_eV": 7.51, "bare_electron_affinity_eV": 4.51}, "fit": "3 cells of CrBr₃(0001) on 4 of FeSe₂(001), with [1-100] along [210], in 109.6 Å² and 228 atoms; the film is strained by +4.9% and +0.6% in the plane and −3.0% along its normal", "values": {"valence_offset_eV": -1.69, "conduction_offset_eV": -0.25, "work_of_separation_J_per_m2": 0.57, "shortest_distance_across_A": 3.44, "interface_dipole_eV": 0.21, "alignment": "staggered (type II), with the lower conduction edge in CrBr₃ and the higher valence edge in FeSe₂"}, "standard_errors": {}, "definitions": {"valence_offset_eV": "The film's valence edge less the substrate's.", "conduction_offset_eV": "The film's conduction edge less the substrate's.", "work_of_separation_J_per_m2": "The energy to part the interface into two relaxed slabs, with the film still strained.", "shortest_distance_across_A": "The shortest distance between an atom of the substrate and one of the film.", "interface_dipole_eV": "How far joining raises the film's levels against the substrate's, from where a common vacuum level puts them."}, "search": ["the learned potential PET-MAD, with D3's dispersion, relaxed 32 placings, and has a work of separation of 0.28 J/m² for this one", "FeSe₂ ends, before relaxing and in one cell of its face, in FeSe₂, FeSe₂ at 1.8 Å", "CrBr₃ ends, before relaxing and in one cell of its face, in Br₃, Cr₂ at 1.4 Å, Br₃ at 2.9 Å", "the potential has no spin, and was given Al in place of Cr", "in the search, magnetic CrBr₃ kept its bulk's structure throughout"], "other_endings": [], "bonding": "shortest distance across 3.44 Å (Br–Se, the film's atom first); contacts within 1.17 times their covalent radii and 0.7 Å of both atoms' shortest: none", "magnetism": ["bulk CrBr₃ is ferromagnetic, with 3.0 µB on Cr and 3.0 µB for each formula unit, which came lowest from 8 collinear starts in VASP's r²SCAN before it was relaxed, though another nearly ties with it; longer and non-collinear orders weren't tried, and the real crystal's may differ", "in our DFT code's spheres, which differ from VASP's, its magnetic atoms nearest the interface have 2.9 µB on Cr, against 2.9 µB on Cr at the bare face; inside the slab they have 2.9 µB on Cr", "CrBr₃'s spin–orbit shifts are for one arbitrary direction of its spins", "with spins started as in the bulk, the joined cell has 54.0 µB, and its parts 54.0"], "moments_of_the_structures_atoms_bohr_magnetons": [-0.0, 0.0, -0.0, -0.05, 0.01, 0.02, -0.0, 0.0, 0.0, -0.0, 0.0, 0.0, 0.0, 0.0, -0.0, -0.0, -0.0, -0.0, 0.0, 0.0, 0.0, -0.0, -0.0, -0.0, 0.0, -0.0, 0.0, -0.0, -0.0, 0.0, -0.0, -0.0, 0.0, -0.02, -0.02, 0.01, -0.02, 0.0, -0.0, -0.02, -0.01, -0.0, 0.01, -0.01, 0.02, -0.02, -0.0, 0.0, 0.0, -0.0, 0.0, -0.0, 0.0, 0.0, 0.0, -0.0, 0.0, -0.0, -0.0, -0.0, 0.0, 0.0, 0.0, 0.0, 0.0, -0.0, 0.0, -0.0, -0.0, 0.01, -0.0, -0.0, 0.03, -0.02, -0.01, -0.0, -0.0, -0.0, 0.02, 0.0, -0.0, 0.05, -0.02, -0.01, 0.02, -0.0, -0.0, 0.0, -0.0, -0.0, 0.0, 0.0, -0.0, 0.0, 0.0, 0.0, -0.0, -0.0, -0.0, 0.0, -0.0, 0.0, -0.0, -0.0, 0.0, 0.0, -0.0, 0.0, -0.03, -0.0, -0.0, -0.01, -0.01, 0.02, -0.03, -0.01, -0.01, 0.0, 0.0, 0.01, -0.01, -0.02, 0.01, 0.0, -0.0, 0.0, -0.0, -0.0, 0.0, -0.0, -0.0, -0.0, -0.0, -0.0, 0.0, 0.0, 0.0, 0.0, -0.0, -0.0, -0.0, -0.0, -0.0, -0.0, -0.0, 0.0, 0.0, 0.01, 0.0, 0.0, -0.06, 0.01, 0.02, -0.0, -0.0, -0.01, -0.04, -0.05, -0.04, 2.86, 2.86, -0.04, -0.05, -0.04, -0.04, -0.05, -0.04, 2.86, 2.86, -0.04, -0.05, -0.04, -0.04, -0.04, -0.04, 2.89, 2.87, -0.04, -0.04, -0.04, -0.04, -0.05, -0.04, 2.86, 2.86, -0.04, -0.05, -0.04, -0.04, -0.05, -0.04, 2.86, 2.86, -0.04, -0.05, -0.04, -0.04, -0.05, -0.04, 2.89, 2.9, -0.05, -0.05, -0.05, -0.04, -0.05, -0.04, 2.86, 2.86, -0.04, -0.05, -0.04, -0.04, -0.05, -0.04, 2.86, 2.86, -0.04, -0.05, -0.04, -0.04, -0.05, -0.04, 2.91, 2.89, -0.04, -0.05, -0.04], "structure": {"cell_A": [[9.541, 5.745, 0.0], [-9.541, 5.745, 0.0], [0.0, 0.0, 53.76]], "symbols": "Fe Se Se Fe Se Se Fe Se Se Fe Se Se Fe Se Se Fe Se Se Fe Se Se Fe Se Se Fe Se Se Fe Se Se Fe Se Se Fe Se Se Fe Se Se Fe Se Se Fe Se Se Fe Se Se Fe Se Se Fe Se Se Fe Se Se Fe Se Se Fe Se Se Fe Se Se Fe Se Se Fe Se Se Fe Se Se Fe Se Se Fe Se Se Fe Se Se Fe Se Se Fe Se Se Fe Se Se Fe Se Se Fe Se Se Fe Se Se Fe Se Se Fe Se Se Fe Se Se Fe Se Se Fe Se Se Fe Se Se Fe Se Se Fe Se Se Fe Se Se Fe Se Se Fe Se Se Fe Se Se Fe Se Se Fe Se Se Fe Se Se Fe Se Se Fe Se Se Fe Se Se Br Br Br Cr Cr Br Br Br Br Br Br Cr Cr Br Br Br Br Br Br Cr Cr Br Br Br Br Br Br Cr Cr Br Br Br Br Br Br Cr Cr Br Br Br Br Br Br Cr Cr Br Br Br Br Br Br Cr Cr Br Br Br Br Br Br Cr Cr Br Br Br Br Br Br Cr Cr Br Br Br", "substrate_atoms": 156, "positions_from_the_learned_potential_A": [[-4.77, 5.74, 7.47], [-0.96, 9.43, 7.17], [-3.81, 7.8, 7.18], [-2.38, 8.62, 8.96], [6.16, 4.96, 9.02], [-1.39, 6.52, 9.03], [-4.77, 5.74, 10.77], [-1.02, 9.36, 10.76], [-3.75, 7.87, 10.76], [-2.39, 8.62, 12.55], [6.14, 4.99, 12.55], [-1.37, 6.5, 12.55], [-4.77, 5.74, 14.33], [-1.02, 9.37, 14.33], [-3.75, 7.87, 14.33], [-2.39, 8.62, 16.12], [6.14, 4.99, 16.12], [-1.37, 6.5, 16.12], [-4.77, 5.74, 17.91], [-1.02, 9.37, 17.91], [-3.75, 7.87, 17.91], [-2.39, 8.62, 19.69], [6.14, 4.99, 19.69], [-1.37, 6.5, 19.69], [-4.77, 5.74, 21.48], [-1.02, 9.37, 21.48], [-3.75, 7.87, 21.48], [-2.39, 8.62, 23.26], [6.14, 4.99, 23.26], [-1.37, 6.5, 23.26], [-4.77, 5.75, 25.05], [-1.02, 9.36, 25.06], [-3.75, 7.87, 25.06], [-2.38, 8.62, 26.86], [6.17, 4.97, 26.79], [-1.38, 6.52, 26.81], [-4.78, 5.74, 28.39], [-0.96, 9.42, 28.62], [-3.82, 7.83, 28.63], [0.0, 11.49, 7.47], [3.81, 3.68, 7.17], [0.96, 2.06, 7.18], [2.39, 2.87, 8.96], [1.39, 4.96, 9.02], [-6.16, 6.52, 9.03], [-9.54, 5.74, 10.77], [3.75, 3.62, 10.76], [1.02, 2.13, 10.76], [2.39, 2.87, 12.55], [1.37, 4.99, 12.55], [-6.14, 6.5, 12.55], [0.0, 0.0, 14.33], [3.75, 3.62, 14.33], [1.02, 2.12, 14.33], [2.39, 2.87, 16.12], [1.37, 4.99, 16.12], [-6.14, 6.5, 16.12], [0.0, 0.0, 17.91], [3.75, 3.62, 17.91], [1.02, 2.12, 17.91], [2.39, 2.87, 19.69], [1.37, 4.99, 19.69], [-6.14, 6.5, 19.69], [0.0, 0.0, 21.48], [3.75, 3.62, 21.48], [1.02, 2.12, 21.48], [2.39, 2.87, 23.26], [1.37, 4.99, 23.26], [-6.14, 6.5, 23.26], [-9.54, 5.74, 25.05], [3.75, 3.62, 25.05], [1.02, 2.12, 25.05], [2.38, 2.88, 26.84], [1.38, 4.97, 26.8], [-6.16, 6.52, 26.8], [0.01, 0.01, 28.4], [3.81, 3.69, 28.57], [0.97, 2.09, 28.6], [0.0, 5.74, 7.47], [-5.73, 3.68, 7.17], [0.96, 7.8, 7.18], [2.39, 8.62, 8.96], [-8.15, 4.96, 9.02], [3.38, 6.52, 9.03], [0.0, 5.74, 10.77], [-5.79, 3.62, 10.76], [1.02, 7.87, 10.76], [2.39, 8.62, 12.55], [-8.17, 4.99, 12.55], [3.4, 6.5, 12.55], [0.0, 5.74, 14.33], [-5.79, 3.62, 14.33], [1.02, 7.87, 14.33], [2.39, 8.62, 16.12], [-8.17, 4.99, 16.12], [3.4, 6.5, 16.12], [0.0, 5.74, 17.91], [-5.79, 3.62, 17.91], [1.02, 7.87, 17.91], [2.39, 8.62, 19.69], [-8.17, 4.99, 19.69], [3.4, 6.5, 19.69], [0.0, 5.74, 21.48], [-5.79, 3.62, 21.48], [1.02, 7.87, 21.48], [2.39, 8.62, 23.26], [-8.17, 4.99, 23.26], [3.4, 6.5, 23.26], [0.0, 5.75, 25.05], [-5.79, 3.62, 25.05], [1.01, 7.87, 25.05], [2.38, 8.62, 26.85], [-8.15, 4.97, 26.8], [3.38, 6.52, 26.79], [0.01, 5.74, 28.4], [-5.74, 3.65, 28.61], [0.97, 7.82, 28.6], [4.77, 5.74, 7.47], [-0.96, 3.68, 7.17], [5.73, 7.8, 7.18], [-2.38, 2.87, 8.96], [-3.38, 4.96, 9.02], [8.15, 6.52, 9.03], [4.77, 5.74, 10.77], [-1.02, 3.62, 10.76], [5.79, 7.87, 10.76], [-2.39, 2.87, 12.55], [-3.4, 4.99, 12.55], [8.17, 6.5, 12.55], [4.77, 5.74, 14.33], [-1.02, 3.62, 14.33], [5.79, 7.87, 14.33], [-2.39, 2.87, 16.12], [-3.4, 4.99, 16.12], [8.17, 6.5, 16.12], [4.77, 5.74, 17.91], [-1.02, 3.62, 17.91], [5.79, 7.87, 17.91], [-2.39, 2.87, 19.69], [-3.4, 4.99, 19.69], [8.17, 6.5, 19.69], [4.77, 5.74, 21.48], [-1.02, 3.62, 21.48], [5.79, 7.87, 21.48], [-2.39, 2.87, 23.26], [-3.4, 4.99, 23.26], [8.17, 6.5, 23.26], [4.77, 5.75, 25.05], [-1.02, 3.62, 25.06], [5.79, 7.87, 25.06], [-2.38, 2.87, 26.86], [-3.38, 4.98, 26.81], [8.16, 6.52, 26.8], [4.77, 5.75, 28.37], [-0.97, 3.66, 28.64], [5.73, 7.82, 28.59], [-1.75, 8.6, 46.59], [4.79, 4.87, 46.59], [-4.92, 6.89, 46.59], [-0.63, 6.79, 45.2], [-3.81, 8.7, 45.19], [-2.68, 6.89, 43.81], [0.32, 4.88, 43.81], [0.49, 8.59, 43.81], [4.61, 4.77, 40.65], [-4.75, 6.78, 40.65], [-1.74, 8.81, 40.65], [-3.81, 8.7, 39.26], [-3.81, 4.87, 39.26], [3.68, 3.06, 37.87], [-2.86, 6.79, 37.87], [6.85, 4.76, 37.87], [1.43, 6.68, 34.71], [-1.57, 8.7, 34.71], [-1.74, 4.98, 34.71], [-0.63, 10.62, 33.33], [-0.63, 6.79, 33.32], [0.5, 4.97, 31.93], [0.32, 8.71, 31.93], [-2.69, 6.68, 31.93], [1.43, 2.85, 46.59], [-1.57, 4.87, 46.59], [-1.74, 1.15, 46.59], [-6.99, 6.79, 45.2], [-0.63, 2.96, 45.19], [0.5, 1.14, 43.81], [-6.04, 4.88, 43.81], [3.67, 2.85, 43.81], [-1.75, 4.77, 40.65], [-1.57, 1.04, 40.65], [1.44, 3.06, 40.65], [-0.63, 2.96, 39.26], [-0.63, 10.62, 39.26], [-2.68, 3.06, 37.87], [0.32, 1.05, 37.87], [0.49, 4.76, 37.87], [-4.93, 6.68, 34.71], [1.61, 2.95, 34.71], [-8.1, 4.98, 34.71], [2.55, 4.87, 33.33], [-6.99, 6.79, 33.32], [-5.86, 4.97, 31.93], [3.5, 2.96, 31.93], [0.49, 0.93, 31.93], [4.61, 8.6, 46.59], [-7.93, 4.87, 46.59], [1.44, 6.89, 46.59], [5.73, 6.79, 45.2], [2.55, 8.7, 45.19], [3.68, 6.89, 43.81], [6.68, 4.88, 43.81], [-2.69, 2.85, 43.81], [1.43, 10.51, 40.65], [1.61, 6.78, 40.65], [-4.92, 3.06, 40.65], [2.55, 8.7, 39.26], [2.55, 4.87, 39.26], [0.5, 8.8, 37.87], [3.5, 6.79, 37.87], [-5.87, 4.76, 37.87], [7.79, 6.68, 34.71], [-4.75, 2.95, 34.71], [4.62, 4.98, 34.71], [-3.81, 4.87, 33.33], [5.73, 6.79, 33.32], [6.86, 4.97, 31.93], [-2.86, 2.96, 31.93], [3.67, 6.68, 31.93]], "relaxed_positions_A": [[-4.77, 5.74, 7.47], [-0.96, 9.43, 7.17], [-3.81, 7.8, 7.18], [-2.38, 8.62, 8.96], [6.16, 4.96, 9.02], [-1.39, 6.52, 9.03], [-4.77, 5.74, 10.77], [-1.02, 9.36, 10.76], [-3.75, 7.87, 10.76], [-2.39, 8.62, 12.55], [6.14, 4.99, 12.55], [-1.37, 6.5, 12.55], [-4.77, 5.74, 14.33], [-1.02, 9.37, 14.33], [-3.75, 7.87, 14.33], [-2.39, 8.62, 16.12], [6.14, 4.99, 16.12], [-1.37, 6.5, 16.12], [-4.77, 5.74, 17.91], [-1.02, 9.37, 17.91], [-3.75, 7.87, 17.91], [-2.39, 8.62, 19.69], [6.14, 4.99, 19.69], [-1.37, 6.5, 19.69], [-4.77, 5.74, 21.48], [-1.02, 9.37, 21.48], [-3.75, 7.87, 21.48], [-2.39, 8.62, 23.26], [6.14, 4.99, 23.26], [-1.37, 6.5, 23.26], [-4.77, 5.75, 25.05], [-1.02, 9.36, 25.05], [-3.75, 7.87, 25.05], [-2.38, 8.62, 26.84], [6.19, 4.97, 26.78], [-1.41, 6.53, 26.79], [-4.78, 5.74, 28.39], [-0.96, 9.4, 28.64], [-3.82, 7.85, 28.65], [0.0, 11.49, 7.47], [3.81, 3.68, 7.17], [0.96, 2.06, 7.18], [2.39, 2.87, 8.96], [1.39, 4.96, 9.02], [-6.16, 6.52, 9.03], [-9.54, 5.74, 10.77], [3.75, 3.62, 10.76], [1.02, 2.13, 10.76], [2.39, 2.87, 12.55], [1.37, 4.99, 12.55], [-6.14, 6.5, 12.55], [0.0, 0.0, 14.33], [3.75, 3.62, 14.33], [1.02, 2.12, 14.33], [2.39, 2.87, 16.12], [1.37, 4.99, 16.12], [-6.14, 6.5, 16.12], [0.0, 0.0, 17.91], [3.75, 3.62, 17.91], [1.02, 2.12, 17.91], [2.39, 2.87, 19.69], [1.37, 4.99, 19.69], [-6.14, 6.5, 19.69], [0.0, 0.0, 21.48], [3.75, 3.62, 21.48], [1.02, 2.12, 21.48], [2.39, 2.87, 23.26], [1.37, 4.99, 23.26], [-6.14, 6.5, 23.26], [-9.54, 5.74, 25.05], [3.76, 3.62, 25.04], [1.01, 2.13, 25.05], [2.38, 2.88, 26.82], [1.41, 4.97, 26.78], [-6.18, 6.53, 26.78], [0.01, 0.01, 28.38], [3.8, 3.67, 28.6], [0.98, 2.11, 28.63], [0.0, 5.74, 7.47], [-5.73, 3.68, 7.17], [0.96, 7.8, 7.18], [2.39, 8.62, 8.96], [-8.15, 4.96, 9.02], [3.38, 6.52, 9.03], [0.0, 5.74, 10.77], [-5.79, 3.62, 10.76], [1.02, 7.87, 10.76], [2.39, 8.62, 12.55], [-8.17, 4.99, 12.55], [3.4, 6.5, 12.55], [0.0, 5.74, 14.33], [-5.79, 3.62, 14.33], [1.02, 7.87, 14.33], [2.39, 8.62, 16.12], [-8.17, 4.99, 16.12], [3.4, 6.5, 16.12], [0.0, 5.74, 17.91], [-5.79, 3.62, 17.91], [1.02, 7.87, 17.91], [2.39, 8.62, 19.69], [-8.17, 4.99, 19.69], [3.4, 6.5, 19.69], [0.0, 5.74, 21.48], [-5.79, 3.62, 21.48], [1.02, 7.87, 21.48], [2.39, 8.62, 23.26], [-8.17, 4.99, 23.26], [3.4, 6.5, 23.26], [-0.0, 5.75, 25.04], [-5.79, 3.62, 25.05], [1.01, 7.87, 25.05], [2.38, 8.62, 26.83], [-8.13, 4.96, 26.78], [3.35, 6.53, 26.77], [-0.0, 5.74, 28.39], [-5.73, 3.63, 28.63], [0.97, 7.84, 28.64], [4.77, 5.74, 7.47], [-0.96, 3.68, 7.17], [5.73, 7.8, 7.18], [-2.38, 2.87, 8.96], [-3.38, 4.96, 9.02], [8.15, 6.52, 9.03], [4.77, 5.74, 10.77], [-1.02, 3.62, 10.76], [5.79, 7.87, 10.76], [-2.39, 2.87, 12.55], [-3.4, 4.99, 12.55], [8.17, 6.5, 12.55], [4.77, 5.74, 14.33], [-1.02, 3.62, 14.33], [5.79, 7.87, 14.33], [-2.39, 2.87, 16.12], [-3.4, 4.99, 16.12], [8.17, 6.5, 16.12], [4.77, 5.74, 17.91], [-1.02, 3.62, 17.91], [5.79, 7.87, 17.91], [-2.39, 2.87, 19.69], [-3.4, 4.99, 19.69], [8.17, 6.5, 19.69], [4.77, 5.74, 21.48], [-1.02, 3.62, 21.48], [5.79, 7.87, 21.48], [-2.39, 2.87, 23.26], [-3.4, 4.99, 23.26], [8.17, 6.5, 23.26], [4.77, 5.75, 25.04], [-1.02, 3.62, 25.05], [5.79, 7.87, 25.05], [-2.38, 2.87, 26.83], [-3.36, 4.97, 26.79], [8.13, 6.53, 26.78], [4.77, 5.75, 28.36], [-0.97, 3.64, 28.65], [5.74, 7.83, 28.62], [-1.71, 8.6, 46.64], [4.83, 4.87, 46.64], [-4.89, 6.9, 46.64], [-0.59, 6.79, 45.26], [-3.77, 8.7, 45.25], [-2.65, 6.89, 43.86], [0.35, 4.88, 43.86], [0.52, 8.6, 43.86], [4.65, 4.77, 40.71], [-4.72, 6.78, 40.71], [-1.71, 8.81, 40.71], [-3.77, 8.7, 39.32], [-3.77, 4.87, 39.31], [3.71, 3.06, 37.92], [-2.83, 6.79, 37.92], [6.88, 4.77, 37.92], [1.45, 6.63, 34.72], [-1.57, 8.68, 34.72], [-1.72, 5.02, 34.74], [-0.64, 10.59, 33.34], [-0.62, 6.8, 33.32], [0.49, 5.03, 31.86], [0.33, 8.71, 31.98], [-2.68, 6.63, 31.89], [1.47, 2.86, 46.64], [-1.54, 4.87, 46.64], [-1.71, 1.15, 46.64], [-6.95, 6.79, 45.26], [-0.59, 2.96, 45.25], [0.53, 1.15, 43.86], [-6.01, 4.88, 43.86], [3.7, 2.85, 43.86], [-1.71, 4.77, 40.71], [-1.54, 1.04, 40.71], [1.48, 3.07, 40.71], [-0.59, 2.96, 39.32], [-0.59, 10.62, 39.31], [-2.65, 3.06, 37.92], [0.35, 1.05, 37.92], [0.52, 4.77, 37.92], [-4.93, 6.64, 34.75], [1.61, 2.96, 34.71], [-8.11, 5.02, 34.75], [2.56, 4.85, 33.3], [-6.99, 6.8, 33.34], [-5.86, 5.06, 31.89], [3.47, 2.94, 31.95], [0.47, 0.85, 31.89], [4.65, 8.6, 46.64], [-7.9, 4.87, 46.64], [1.48, 6.9, 46.64], [5.77, 6.79, 45.26], [2.59, 8.7, 45.25], [3.71, 6.89, 43.86], [6.71, 4.88, 43.86], [-2.66, 2.85, 43.86], [1.47, 10.52, 40.71], [1.65, 6.78, 40.71], [-4.89, 3.07, 40.71], [2.59, 8.7, 39.32], [2.59, 4.87, 39.31], [0.53, 8.81, 37.92], [3.53, 6.79, 37.92], [-5.84, 4.77, 37.92], [7.78, 6.63, 34.73], [-4.75, 2.95, 34.7], [4.62, 5.03, 34.72], [-3.8, 4.86, 33.34], [5.73, 6.81, 33.3], [6.85, 5.03, 31.87], [-2.87, 2.98, 31.94], [3.67, 6.62, 31.84]], "largest_force_eV_per_A": 0.065}, "notes_on_the_results": {"warnings": ["Alone, the slab of FeSe₂ has states deep in its gap, as a face that isn't fully reconstructed does. Its bare levels, the dipole and the work may therefore be far from a real surface's, and so may the line-up where the crystals hardly bond.", "The comparison with measurements had no search of the whole zone, and took every spin–orbit shift from r²SCAN, so it doesn't test how the edges of FeSe₂ are found here."]}, "run_times": ["structure search with the learned potential PET-MAD and D3 (228 atoms): 392 s on 16 vCPUs (AMD EPYC).", "r²SCAN+rVV10 potentials and edges of a bulk crystal in our DFT code, 2 runs (6 to 8 atoms): 6 to 20 s each on 16 vCPUs (AMD EPYC, Intel Xeon).", "HSE06 band edges of a bulk crystal in our DFT code, 2 runs (6 to 8 atoms): 12 to 19 s each on 16 vCPUs (AMD EPYC).", "r²SCAN+rVV10 relaxation of a slab in our DFT code (228 atoms): 3,197 s on 60 vCPUs (Intel Xeon).", "r²SCAN+rVV10 single point of a slab in our DFT code (228 atoms): 895 s on 60 vCPUs (AMD EPYC).", "r²SCAN+rVV10 relaxation of a slab in our DFT code, 2 runs (72 to 156 atoms): 96 to 349 s each on 16 vCPUs (AMD EPYC).", "r²SCAN+rVV10 single point of a slab in our DFT code, 2 runs (72 to 156 atoms): 62 to 133 s each on 16 vCPUs (AMD EPYC).", "r²SCAN+rVV10 relaxation of a slab in our DFT code, with no result as it stopped with an error, 2 runs: 850 to 965 s each on 16 vCPUs (AMD EPYC).", "r²SCAN+rVV10 single point of a slab in our DFT code, with no result as it stopped with an error, 2 runs: 878 to 1,145 s each on 16 vCPUs (AMD EPYC, Intel Xeon).", "HSE06 band edges of FeSe₂, at listed points and over the zone, in our DFT code (6 atoms): 11 s on 16 vCPUs (AMD EPYC).", "HSE06 band edges of CrBr₃, at listed points and over the zone, in our DFT code (8 atoms): 29 s on 16 vCPUs (AMD EPYC)."]}